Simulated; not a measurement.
{"series": "Wet etching by water, helped by ethylenediamine, with 3 further water molecules: Si(NH₂)₃ bound to N", "what_changes": "the group that leaves", "about": "These values are gathered from the members' own records, and the series may have further members that aren't given here. A pair of members is compared in the methods that have both. The methods disagree on it if two put it in opposite orders, each by more than any stated margin, and it's otherwise too close to tell if one is within that margin. Signs are counted likewise. A percentage is null where the mean size is within the margin. Agreement between methods doesn't show that they're right.", "quantities": [{"quantity": "the free-energy barrier at 25 °C, in kJ/mol, as the largest rise from the separate reactants, their complex or an intermediate", "methods_and_checks": ["Each cluster is a free molecule, whose name gives the bond that breaks after a dash, or as atoms 1 and 2 of its SMILES, and one step's rate isn't a film's etch rate. The functionals' values are def2-TZVPD single points by PySCF 2.15.1, in SMD water unless another continuum is named, on B3LYP-D4's structures, which a learned potential proposed, and with B3LYP-D4's vibrations. Any CCSD(T) is Psi4 1.11's DLPNO, with MP2's correction to the basis limit and ωB97M-V's solvation. The separate reactants are the cluster alone, and the etchant with its waters, each at 1 mol/L but for water, which is pure. Every method's barrier is along the path whose top is the lowest found by ωB97M-V, though it may start from a minimum beside that path, and every method's highest free energy is on that same path, which needn't be the lowest by the other methods. These calculations missed their check against measurements. ωB97M-V's barriers are 13 kJ/mol (17%) off on average for molecules in water, and order 49 of 53 clearly different pairs rightly, but its differences are about as far off as the measured ones are large. Against films' etch rates it's 27 kJ/mol (30%) off for Si, Ge and their compounds, and 44 (54%) too low for metals' oxides. It orders only 24 of 35 clear pairs of films rightly, and wrongly makes nitride faster than silica in dilute HF, and Ge slower than Si in H₂O₂.", "Water's own path also runs in such a bath, so a barrier above water's doesn't mean that this etchant slows the step."]}, {"quantity": "the path's highest free energy above the separate reactants at 25 °C, in kJ/mol", "methods_and_checks": ["Each cluster is a free molecule, whose name gives the bond that breaks after a dash, or as atoms 1 and 2 of its SMILES, and one step's rate isn't a film's etch rate. The functionals' values are def2-TZVPD single points by PySCF 2.15.1, in SMD water unless another continuum is named, on B3LYP-D4's structures, which a learned potential proposed, and with B3LYP-D4's vibrations. Any CCSD(T) is Psi4 1.11's DLPNO, with MP2's correction to the basis limit and ωB97M-V's solvation. The separate reactants are the cluster alone, and the etchant with its waters, each at 1 mol/L but for water, which is pure. Every method's barrier is along the path whose top is the lowest found by ωB97M-V, though it may start from a minimum beside that path, and every method's highest free energy is on that same path, which needn't be the lowest by the other methods. These calculations missed their check against measurements. ωB97M-V's barriers are 13 kJ/mol (17%) off on average for molecules in water, and order 49 of 53 clearly different pairs rightly, but its differences are about as far off as the measured ones are large. Against films' etch rates it's 27 kJ/mol (30%) off for Si, Ge and their compounds, and 44 (54%) too low for metals' oxides. It orders only 24 of 35 clear pairs of films rightly, and wrongly makes nitride faster than silica in dilute HF, and Ge slower than Si in H₂O₂.", "Water's own path also runs in such a bath, so a barrier above water's doesn't mean that this etchant slows the step."], "members": [{"member": "Si(NH₂)₃–NH₂", "ωB97M-V": 60.8, "PBE0-D3(BJ)": 51.0, "r²SCAN-D4": 45.7, "LC-ωPBE-D3(BJ)": 58.4, "ωB97M-V in C-PCM": 68.0}, {"member": "Si(NH₂)₃–NHSiH₃", "ωB97M-V": 65.8, "LC-ωPBE-D3(BJ)": 65.5, "ωB97M-V in C-PCM": 79.6}, {"member": "Si(NH₂)₃–N(SiH₃)₂", "ωB97M-V": 79.2, "PBE0-D3(BJ)": 69.4, "r²SCAN-D4": 59.3, "LC-ωPBE-D3(BJ)": 79.3, "ωB97M-V in C-PCM": 84.2}]}]}